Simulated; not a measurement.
{"material": "R-3m MgAl₂Se₄(0001) on Fdd2 Sr₃P₄(010)", "family": "junctions of semiconductors and insulators", "design": {"substrate": "Sr3P4", "film": "MgAl2Se4", "fit": 1}, "method": "One abrupt interface between two stoichiometric slabs in vacuum, at 0 K, with the film strained to the substrate. Indices are on the axes of each space group's standard setting. Each crystal was relaxed beforehand in r²SCAN+rVV10 in VASP. The learned potential PET-MAD ranked its faces and endings, and with D3 chose the arrangement, and but for magnetic metals and some other magnets set the film's thinning and inner displacements and each slab's far face, which DFT holds as they are. r²SCAN+rVV10 in our DFT code (PAW, 480 eV, dipole correction) relaxed up to 6 Å on each side of the interface, and the same atoms of each slab alone, for up to three pairs of endings. The values are those of the pair with the highest work of separation less the cost of its two cuts, which is the potential's less what the bare slabs gain in DFT. Band edges are those of the unstrained bulk crystals in HSE06, plus any spin–orbit shift from r²SCAN in VASP, lined up by the atoms' potentials in each slab's middle, and followed to the interface along any field there.", "check_against_measurements": {"summary": "The valence offsets were compared with published measurements on 103 pairs, whatever face was measured, and the conduction offsets on 40, many of them derived from measured gaps. They were 0.91 and 0.93 eV off (root mean square). Half of the valence offsets were within 0.38 eV, but 19 missed by over 1 eV, and the worst by 3.9 eV. Sorted afterwards, those with a face that is said to be made neutral by a partly filled plane, or with a warning of a field, did no better than predicting no change, and those with a gap of over 6 eV were about 1.2 eV off. The work and the dipole are unchecked. About a fifth of the library was added after this comparison: most of its magnets, ordered alloys and semimetals, every crystal of over 24 atoms, and those with Pr, Nd or a noble gas.", "properties": {"valence offset": {"bar": "missed, with a mean error in a change of 0.92 eV, against a bar of 0.35 and 1.76 for predicting no change", "least_change_taken_as_resolved": "0.95 eV"}, "conduction offset": {"bar": "missed, with a mean error in a change of 0.70 eV, against a bar of 0.35 and 1.42 for predicting no change", "least_change_taken_as_resolved": "0.95 eV"}}}, "known_limit": "Our DFT code often warns that a k-mesh, which is shifted off Γ, lacks the crystal's symmetry. For 107 bulk crystals with that warning, the HSE06 gaps were within 0.1 eV of VASP's. Its effect on the slabs is untested.", "warnings": ["Nothing tests how far the two crystals would react in time, or whether this interface could be grown. Other faces, endings or oxygen contents can give very different values."], "substrate": {"formula": "Sr3P4", "space_group": "Fdd2", "lattice_lengths_A": [14.271, 17.356, 5.837], "face": "(010)", "cells_in_the_ending": 1, "outer_planes_before_relaxing": "SrP, SrP₂ at 1.4 Å, SrP at 2.8 Å", "on_the_relaxed_bare_face": "each element's outermost atom lies at a depth of 0.0 Å for Sr and 0.0 Å for P", "hse06_gap_eV": 1.5, "r2scan_rvv10_gap_without_spin_orbit_coupling_eV": 1.08, "spin_orbit_coupling_included": true, "bare_ionisation_energy_eV": 3.76, "bare_electron_affinity_eV": 2.26}, "film": {"formula": "MgAl2Se4", "space_group": "R-3m", "lattice_lengths_A": [3.874, 3.874, 38.571], "face": "(0001)", "cells_in_the_ending": 1, "outer_planes_before_relaxing": "Se, Al at 1.1 Å", "on_the_relaxed_bare_face": "each element's outermost atom lies at a depth of 0.0 Å for Se, 1.1 Å for Al and 4.8 Å for Mg", "note": "The lattice lengths are the unstrained crystal's, and the bare levels the strained film's.", "hse06_gap_eV": 1.96, "r2scan_rvv10_gap_without_spin_orbit_coupling_eV": 1.75, "spin_orbit_coupling_included": true, "bare_ionisation_energy_eV": 5.32, "bare_electron_affinity_eV": 3.36}, "fit": "10 cells of MgAl₂Se₄(0001) on 3 of Sr₃P₄(010), with [2-1-10] along [101], in 125.0 Å² and 266 atoms; the film is strained by +1.0% and −4.8% in the plane and +1.4% along its normal", "values": {"valence_offset_eV": -1.43, "conduction_offset_eV": -0.97, "work_of_separation_J_per_m2": 0.26, "shortest_distance_across_A": 3.24, "interface_dipole_eV": 0.13, "alignment": "staggered (type II), with the lower conduction edge in MgAl₂Se₄ and the higher valence edge in Sr₃P₄"}, "standard_errors": {}, "definitions": {"valence_offset_eV": "The film's valence edge less the substrate's.", "conduction_offset_eV": "The film's conduction edge less the substrate's.", "work_of_separation_J_per_m2": "The energy to part the interface into two relaxed slabs, with the film still strained.", "shortest_distance_across_A": "The shortest distance between an atom of the substrate and one of the film.", "interface_dipole_eV": "How far joining raises the film's levels against the substrate's, from where a common vacuum level puts them."}, "search": ["the learned potential PET-MAD, with D3's dispersion, relaxed 32 placings, and has a work of separation of 0.36 J/m² for this one", "Sr₃P₄ ends, before relaxing and in one cell of its face, in SrP, SrP₂ at 1.4 Å, SrP at 2.8 Å", "MgAl₂Se₄ ends, before relaxing and in one cell of its face, in Se, Al at 1.1 Å"], "other_endings": [], "bonding": "shortest distance across 3.24 Å (Se–Sr, the film's atom first); contacts within 1.17 times their covalent radii and 0.7 Å of both atoms' shortest: Se–Sr 3.2 per nm² at 3.24–3.67 Å", "structure": {"cell_A": [[2.919, 7.136, 0.0], [-14.593, 7.136, 0.0], [0.0, 0.0, 64.0]], "symbols": "Sr P P Sr P P Sr Sr P P Sr P P Sr Sr P P Sr P P Sr Sr P P Sr P P Sr Sr P P Sr P P Sr Sr P P Sr P P Sr Sr P P Sr P P Sr Sr P P Sr P P Sr Sr P P Sr P P Sr Sr P P Sr P P Sr Sr P P Sr P P Sr Sr P P Sr P P Sr Sr P P Sr P P Sr Sr P P Sr P P Sr Sr P P Sr P P Sr Sr P P Sr P P Sr Sr P P Sr P P Sr Sr P P Sr P P Sr Se Al Se Mg Se Al Se Se Al Se Mg Se Al Se Se Al Se Mg Se Al Se Se Al Se Mg Se Al Se Se Al Se Mg Se Al Se Se Al Se Mg Se Al Se Se Al Se Mg Se Al Se Se Al Se Mg Se Al Se Se Al Se Mg Se Al Se Se Al Se Mg Se Al Se Se Al Se Mg Se Al Se Se Al Se Mg Se Al Se Se Al Se Mg Se Al Se Se Al Se Mg Se Al Se Se Al Se Mg Se Al Se Se Al Se Mg Se Al Se Se Al Se Mg Se Al Se Se Al Se Mg Se Al Se Se Al Se Mg Se Al Se Se Al Se Mg Se Al Se", "substrate_atoms": 126, "positions_from_the_learned_potential_A": [[-8.87, 7.34, 6.94], [-5.95, 8.42, 6.91], [-7.28, 9.61, 8.23], [-4.4, 10.61, 8.41], [-7.27, 11.88, 8.13], [-8.82, 5.84, 9.56], [-11.71, 7.07, 9.67], [-7.28, 10.68, 11.16], [-4.42, 9.38, 11.26], [-5.85, 8.29, 12.57], [-2.94, 7.14, 12.59], [-11.68, 5.98, 12.61], [-7.35, 12.01, 13.93], [-10.21, 10.74, 14.01], [-5.83, 7.17, 15.52], [-8.81, 8.44, 15.6], [-4.39, 9.55, 16.91], [-7.32, 10.7, 16.93], [-10.22, 11.85, 16.95], [-11.73, 5.83, 18.27], [-8.75, 7.1, 18.35], [-4.37, 10.67, 19.85], [-7.35, 9.39, 19.94], [-8.76, 8.29, 21.25], [-5.86, 7.14, 21.27], [-8.76, 5.98, 21.29], [-10.27, 12.01, 22.61], [-7.29, 10.74, 22.69], [-8.75, 7.17, 24.19], [-5.89, 8.44, 24.28], [-7.31, 9.55, 25.59], [-4.4, 10.7, 25.61], [-7.31, 11.85, 25.63], [-8.81, 5.82, 26.94], [-11.66, 7.12, 27.06], [-7.34, 10.6, 28.5], [-4.41, 9.39, 28.61], [-5.81, 8.31, 30.01], [-2.93, 7.04, 29.85], [-11.69, 6.02, 29.97], [-7.39, 11.93, 31.16], [-10.3, 10.86, 31.45], [-0.11, 0.2, 6.94], [-11.78, 8.42, 6.91], [-13.12, 9.61, 8.23], [-10.24, 10.61, 8.41], [1.49, 4.75, 8.13], [-11.74, 12.97, 9.56], [-0.03, 7.07, 9.67], [-13.12, 10.68, 11.16], [-10.26, 9.38, 11.26], [-11.68, 8.29, 12.57], [-8.78, 7.14, 12.59], [-0.01, 5.98, 12.61], [1.4, 4.88, 13.93], [-1.45, 3.6, 14.01], [-11.67, 7.17, 15.52], [-0.06, 1.31, 15.6], [-10.22, 9.55, 16.91], [1.44, 3.57, 16.93], [-1.47, 4.72, 16.95], [-0.06, 5.83, 18.27], [-11.67, 14.24, 18.35], [-10.21, 10.67, 19.85], [-13.19, 9.39, 19.94], [-0.01, 1.15, 21.25], [-11.7, 7.14, 21.27], [-11.68, 13.12, 21.29], [-1.51, 4.88, 22.61], [1.47, 3.6, 22.69], [0.01, 0.03, 24.19], [-11.73, 8.44, 24.28], [-13.14, 9.55, 25.59], [-10.24, 10.7, 25.61], [1.45, 4.72, 25.63], [-11.73, 12.95, 26.94], [0.01, 7.13, 27.08], [-13.16, 10.62, 28.55], [-10.28, 9.41, 28.67], [-11.64, 8.3, 30.08], [-8.78, 7.04, 29.82], [0.0, 6.03, 30.02], [1.4, 4.84, 31.22], [-1.57, 3.73, 31.46], [-3.03, 7.34, 6.94], [-0.11, 8.42, 6.91], [-4.36, 2.48, 8.23], [-1.49, 3.48, 8.41], [-4.35, 4.75, 8.13], [-2.98, 5.84, 9.56], [-5.87, 7.07, 9.67], [-4.36, 3.55, 11.16], [-1.51, 2.25, 11.26], [-0.01, 8.29, 12.57], [2.9, 7.14, 12.59], [-5.85, 5.98, 12.61], [-4.43, 4.88, 13.93], [-7.29, 3.6, 14.01], [0.01, 7.17, 15.52], [-2.97, 8.44, 15.6], [-1.47, 2.42, 16.91], [-4.4, 3.57, 16.93], [-7.31, 4.72, 16.95], [-5.89, 5.83, 18.27], [-2.91, 7.1, 18.35], [-1.45, 3.54, 19.85], [-4.43, 2.26, 19.94], [-2.93, 8.29, 21.25], [-0.02, 7.14, 21.27], [-2.93, 5.98, 21.29], [-7.35, 4.88, 22.61], [-4.37, 3.6, 22.69], [-2.91, 7.17, 24.19], [-0.06, 8.44, 24.28], [-4.39, 2.42, 25.59], [-1.48, 3.57, 25.61], [-4.39, 4.72, 25.63], [-2.97, 5.81, 26.94], [-5.81, 7.11, 27.04], [-4.39, 3.5, 28.55], [-1.51, 2.28, 28.7], [0.02, 8.31, 30.09], [-11.69, 14.16, 29.83], [-5.84, 6.05, 29.93], [-4.51, 4.89, 31.24], [-7.42, 3.75, 31.29], [-2.98, 9.5, 57.09], [-0.91, 8.81, 56.0], [-0.79, 8.89, 53.72], [-2.87, 9.57, 52.26], [-4.07, 3.83, 50.8], [-2.56, 7.45, 48.52], [-2.83, 9.61, 47.43], [-4.08, 3.83, 44.05], [-2.88, 9.56, 42.96], [-2.83, 9.61, 40.68], [-2.57, 7.43, 39.22], [-0.85, 8.82, 37.76], [-0.72, 8.87, 35.49], [-2.45, 7.49, 34.35], [-9.11, 11.64, 57.09], [-7.04, 10.95, 56.0], [-6.92, 11.03, 53.72], [-8.99, 11.71, 52.26], [-10.2, 5.97, 50.8], [-8.69, 9.59, 48.52], [-8.95, 11.75, 47.43], [-10.21, 5.97, 44.05], [-9.01, 11.7, 42.96], [-8.96, 11.75, 40.68], [-8.7, 9.57, 39.22], [-6.98, 10.97, 37.73], [-6.89, 11.13, 35.47], [-8.59, 9.67, 34.37], [-8.23, 5.22, 57.09], [-6.16, 4.53, 56.0], [-6.04, 4.61, 53.72], [-8.12, 5.29, 52.26], [-6.41, 6.68, 50.8], [-4.9, 10.3, 48.52], [-8.08, 5.33, 47.43], [-6.41, 6.68, 44.05], [-8.14, 5.28, 42.96], [-8.08, 5.32, 40.68], [-4.91, 10.29, 39.22], [-6.1, 4.55, 37.74], [-5.95, 4.67, 35.47], [-4.79, 10.37, 34.43], [-4.44, 5.93, 57.09], [-2.37, 5.24, 56.0], [-2.25, 5.32, 53.72], [-4.33, 6.0, 52.26], [-2.61, 7.4, 50.8], [-4.02, 3.88, 48.52], [-4.29, 6.04, 47.43], [-2.62, 7.4, 44.05], [-4.34, 5.99, 42.96], [-4.29, 6.04, 40.68], [-4.03, 3.86, 39.22], [-2.32, 5.27, 37.78], [-2.21, 5.35, 35.52], [-3.88, 3.9, 34.41], [-14.36, 7.36, 57.09], [-12.29, 6.67, 56.0], [-12.17, 6.75, 53.72], [-14.25, 7.43, 52.26], [-12.54, 8.82, 50.8], [-11.02, 12.44, 48.52], [-14.21, 7.47, 47.43], [-12.54, 8.82, 44.05], [-14.27, 7.42, 42.96], [-14.21, 7.47, 40.68], [-11.04, 12.43, 39.22], [-12.24, 6.7, 37.75], [-12.06, 6.81, 35.49], [-10.87, 12.51, 34.38], [-10.57, 8.07, 57.09], [-8.5, 7.38, 56.0], [-8.38, 7.46, 53.72], [-10.45, 8.14, 52.26], [-8.74, 9.54, 50.8], [-10.15, 6.02, 48.52], [-10.41, 8.18, 47.43], [-8.75, 9.54, 44.05], [-10.47, 8.13, 42.96], [-10.42, 8.18, 40.68], [-10.16, 6.0, 39.22], [-8.43, 7.41, 37.76], [-8.29, 7.49, 35.5], [-10.02, 6.15, 34.38], [-6.77, 8.79, 57.09], [-4.7, 8.09, 56.0], [-4.58, 8.18, 53.72], [-6.66, 8.86, 52.26], [-4.95, 10.25, 50.8], [-6.35, 6.73, 48.52], [-6.62, 8.9, 47.43], [-4.95, 10.25, 44.05], [-6.68, 8.85, 42.96], [-6.62, 8.89, 40.68], [-6.37, 6.72, 39.22], [-4.65, 8.12, 37.73], [-4.52, 8.15, 35.46], [-6.25, 6.8, 34.33], [-2.1, 3.08, 57.09], [-0.03, 2.39, 56.0], [0.09, 2.47, 53.72], [-1.99, 3.15, 52.26], [-0.28, 4.54, 50.8], [-1.68, 1.02, 48.52], [-1.95, 3.19, 47.43], [-0.28, 4.54, 44.05], [-2.01, 3.14, 42.96], [-1.95, 3.18, 40.68], [-1.7, 1.01, 39.22], [0.02, 2.4, 37.75], [0.14, 2.47, 35.49], [-1.57, 1.09, 34.32], [-12.9, 10.93, 57.09], [-10.83, 10.24, 56.0], [-10.71, 10.32, 53.72], [-12.79, 11.0, 52.26], [-11.08, 12.39, 50.8], [-12.48, 8.87, 48.52], [-12.75, 11.04, 47.43], [-11.08, 12.39, 44.05], [-12.81, 10.99, 42.96], [-12.75, 11.03, 40.68], [-12.5, 8.86, 39.22], [-10.78, 10.26, 37.77], [-10.65, 10.34, 35.51], [-12.37, 8.97, 34.36], [-0.64, 6.65, 57.09], [1.42, 5.95, 56.0], [1.54, 6.03, 53.72], [-0.53, 6.72, 52.26], [-1.74, 0.98, 50.8], [-0.23, 4.59, 48.52], [-0.49, 6.75, 47.43], [-1.74, 0.97, 44.05], [-0.55, 6.71, 42.96], [-0.49, 6.75, 40.68], [-0.24, 4.58, 39.22], [1.48, 5.98, 37.69], [1.62, 6.06, 35.42], [-0.17, 4.64, 34.4]], "relaxed_positions_A": [[-8.87, 7.34, 6.94], [-5.95, 8.42, 6.91], [-7.28, 9.61, 8.23], [-4.4, 10.61, 8.41], [-7.27, 11.88, 8.13], [-8.82, 5.84, 9.56], [-11.71, 7.07, 9.67], [-7.28, 10.68, 11.16], [-4.42, 9.38, 11.26], [-5.85, 8.29, 12.57], [-2.94, 7.14, 12.59], [-11.68, 5.98, 12.61], [-7.35, 12.01, 13.93], [-10.21, 10.74, 14.01], [-5.83, 7.17, 15.52], [-8.81, 8.44, 15.6], [-4.39, 9.55, 16.91], [-7.32, 10.7, 16.93], [-10.22, 11.85, 16.95], [-11.73, 5.83, 18.27], [-8.75, 7.1, 18.35], [-4.37, 10.67, 19.85], [-7.35, 9.39, 19.94], [-8.76, 8.29, 21.25], [-5.86, 7.14, 21.27], [-8.76, 5.98, 21.29], [-10.27, 12.01, 22.61], [-7.29, 10.74, 22.69], [-8.75, 7.17, 24.19], [-5.89, 8.44, 24.28], [-7.31, 9.55, 25.59], [-4.4, 10.7, 25.61], [-7.31, 11.85, 25.63], [-8.8, 5.82, 26.93], [-11.65, 7.13, 27.05], [-7.34, 10.63, 28.5], [-4.45, 9.41, 28.63], [-5.86, 8.3, 30.03], [-2.97, 7.05, 29.83], [-11.69, 6.0, 29.95], [-7.4, 11.93, 31.2], [-10.32, 10.86, 31.38], [-0.11, 0.2, 6.94], [-11.78, 8.42, 6.91], [-13.12, 9.61, 8.23], [-10.24, 10.61, 8.41], [1.49, 4.75, 8.13], [-11.74, 12.97, 9.56], [-0.03, 7.07, 9.67], [-13.12, 10.68, 11.16], [-10.26, 9.38, 11.26], [-11.68, 8.29, 12.57], [-8.78, 7.14, 12.59], [-0.01, 5.98, 12.61], [1.4, 4.88, 13.93], [-1.45, 3.6, 14.01], [-11.67, 7.17, 15.52], [-0.06, 1.31, 15.6], [-10.22, 9.55, 16.91], [1.44, 3.57, 16.93], [-1.47, 4.72, 16.95], [-0.06, 5.83, 18.27], [-11.67, 14.24, 18.35], [-10.21, 10.67, 19.85], [-13.19, 9.39, 19.94], [-0.01, 1.15, 21.25], [-11.7, 7.14, 21.27], [-11.68, 13.12, 21.29], [-1.51, 4.88, 22.61], [1.47, 3.6, 22.69], [0.01, 0.03, 24.19], [-11.73, 8.44, 24.28], [-13.14, 9.55, 25.59], [-10.24, 10.7, 25.61], [1.45, 4.72, 25.63], [-11.72, 12.96, 26.94], [0.02, 7.13, 27.07], [-13.16, 10.65, 28.54], [-10.3, 9.42, 28.68], [-11.68, 8.28, 30.09], [-8.81, 7.05, 29.8], [-0.01, 6.01, 30.0], [1.4, 4.85, 31.25], [-1.59, 3.74, 31.38], [-3.03, 7.34, 6.94], [-0.11, 8.42, 6.91], [-4.36, 2.48, 8.23], [-1.49, 3.48, 8.41], [-4.35, 4.75, 8.13], [-2.98, 5.84, 9.56], [-5.87, 7.07, 9.67], [-4.36, 3.55, 11.16], [-1.51, 2.25, 11.26], [-0.01, 8.29, 12.57], [2.9, 7.14, 12.59], [-5.85, 5.98, 12.61], [-4.43, 4.88, 13.93], [-7.29, 3.6, 14.01], [0.01, 7.17, 15.52], [-2.97, 8.44, 15.6], [-1.47, 2.42, 16.91], [-4.4, 3.57, 16.93], [-7.31, 4.72, 16.95], [-5.89, 5.83, 18.27], [-2.91, 7.1, 18.35], [-1.45, 3.54, 19.85], [-4.43, 2.26, 19.94], [-2.93, 8.29, 21.25], [-0.02, 7.14, 21.27], [-2.93, 5.98, 21.29], [-7.35, 4.88, 22.61], [-4.37, 3.6, 22.69], [-2.91, 7.17, 24.19], [-0.06, 8.44, 24.28], [-4.39, 2.42, 25.59], [-1.48, 3.57, 25.61], [-4.39, 4.72, 25.63], [-2.95, 5.82, 26.94], [-5.81, 7.12, 27.03], [-4.4, 3.52, 28.53], [-1.54, 2.29, 28.71], [-0.02, 8.29, 30.09], [-11.71, 14.18, 29.82], [-5.85, 6.04, 29.9], [-4.54, 4.91, 31.28], [-7.43, 3.76, 31.26], [-2.95, 9.51, 57.09], [-0.88, 8.82, 56.0], [-0.76, 8.9, 53.72], [-2.84, 9.58, 52.26], [-4.05, 3.84, 50.81], [-2.53, 7.45, 48.53], [-2.8, 9.62, 47.44], [-4.05, 3.84, 44.05], [-2.86, 9.57, 42.97], [-2.8, 9.61, 40.68], [-2.55, 7.44, 39.23], [-0.83, 8.82, 37.79], [-0.73, 8.89, 35.51], [-2.45, 7.49, 34.39], [-9.08, 11.65, 57.09], [-7.01, 10.96, 56.0], [-6.89, 11.04, 53.72], [-8.97, 11.72, 52.26], [-10.17, 5.98, 50.81], [-8.66, 9.59, 48.53], [-8.93, 11.76, 47.44], [-10.18, 5.98, 44.05], [-8.99, 11.71, 42.97], [-8.93, 11.75, 40.68], [-8.68, 9.58, 39.23], [-6.96, 10.98, 37.73], [-6.9, 11.12, 35.45], [-8.6, 9.66, 34.38], [-8.2, 5.23, 57.09], [-6.14, 4.53, 56.0], [-6.02, 4.61, 53.72], [-8.09, 5.3, 52.26], [-6.38, 6.69, 50.81], [-4.87, 10.31, 48.53], [-8.05, 5.34, 47.44], [-6.39, 6.69, 44.05], [-8.11, 5.29, 42.97], [-8.06, 5.33, 40.68], [-4.88, 10.29, 39.23], [-6.08, 4.55, 37.74], [-5.96, 4.66, 35.47], [-4.8, 10.37, 34.44], [-4.41, 5.94, 57.09], [-2.34, 5.25, 56.0], [-2.22, 5.33, 53.72], [-4.3, 6.01, 52.26], [-2.59, 7.41, 50.81], [-3.99, 3.89, 48.53], [-4.26, 6.05, 47.44], [-2.59, 7.4, 44.05], [-4.32, 6.0, 42.97], [-4.26, 6.05, 40.68], [-4.01, 3.87, 39.23], [-2.3, 5.27, 37.81], [-2.21, 5.33, 35.54], [-3.89, 3.91, 34.43], [-14.33, 7.37, 57.09], [-12.27, 6.68, 56.0], [-12.15, 6.76, 53.72], [-14.22, 7.44, 52.26], [-12.51, 8.83, 50.81], [-11.0, 12.45, 48.53], [-14.18, 7.48, 47.44], [-12.52, 8.83, 44.05], [-14.24, 7.43, 42.97], [-14.18, 7.47, 40.68], [-11.01, 12.43, 39.23], [-12.22, 6.7, 37.77], [-12.07, 6.81, 35.5], [-10.87, 12.51, 34.39], [-10.54, 8.08, 57.09], [-8.47, 7.39, 56.0], [-8.35, 7.47, 53.72], [-10.43, 8.15, 52.26], [-8.72, 9.55, 50.81], [-10.12, 6.03, 48.53], [-10.39, 8.19, 47.44], [-8.72, 9.54, 44.05], [-10.45, 8.14, 42.97], [-10.39, 8.19, 40.68], [-10.14, 6.01, 39.23], [-8.41, 7.42, 37.79], [-8.31, 7.49, 35.52], [-10.03, 6.15, 34.39], [-6.75, 8.79, 57.09], [-4.68, 8.1, 56.0], [-4.56, 8.18, 53.72], [-6.63, 8.87, 52.26], [-4.92, 10.26, 50.81], [-6.33, 6.74, 48.53], [-6.59, 8.9, 47.44], [-4.93, 10.26, 44.05], [-6.65, 8.85, 42.97], [-6.6, 8.9, 40.68], [-6.34, 6.73, 39.23], [-4.63, 8.12, 37.75], [-4.53, 8.16, 35.47], [-6.27, 6.8, 34.35], [-2.08, 3.09, 57.09], [-0.01, 2.39, 56.0], [0.11, 2.47, 53.72], [-1.96, 3.16, 52.26], [-0.25, 4.55, 50.81], [-1.66, 1.03, 48.53], [-1.92, 3.19, 47.44], [-0.26, 4.55, 44.05], [-1.98, 3.15, 42.97], [-1.93, 3.19, 40.68], [-1.67, 1.02, 39.23], [0.04, 2.41, 37.77], [0.12, 2.49, 35.49], [-1.58, 1.1, 34.35], [-12.87, 10.93, 57.09], [-10.81, 10.24, 56.0], [-10.69, 10.32, 53.72], [-12.76, 11.01, 52.26], [-11.05, 12.4, 50.81], [-12.46, 8.88, 48.53], [-12.72, 11.04, 47.44], [-11.06, 12.4, 44.05], [-12.78, 11.0, 42.97], [-12.72, 11.04, 40.68], [-12.47, 8.87, 39.23], [-10.75, 10.26, 37.78], [-10.65, 10.35, 35.51], [-12.39, 8.97, 34.39], [-0.62, 6.65, 57.09], [1.45, 5.96, 56.0], [1.57, 6.04, 53.72], [-0.51, 6.73, 52.26], [-1.71, 0.98, 50.81], [-0.2, 4.6, 48.53], [-0.47, 6.76, 47.44], [-1.72, 0.98, 44.05], [-0.52, 6.71, 42.97], [-0.47, 6.76, 40.68], [-0.21, 4.58, 39.23], [1.5, 5.97, 37.69], [1.6, 6.05, 35.4], [-0.18, 4.64, 34.39]], "largest_force_eV_per_A": 0.012}, "run_times": ["structure search with the learned potential PET-MAD and D3 (266 atoms): 315 s on 16 vCPUs (Intel Xeon).", "r²SCAN+rVV10 potentials and edges of a bulk crystal in our DFT code, 2 runs (7 to 14 atoms): 8 to 10 s each on 16 vCPUs (AMD EPYC).", "HSE06 band edges of a bulk crystal in our DFT code, 2 runs (7 to 14 atoms): 10 to 17 s each on 16 vCPUs (AMD EPYC).", "r²SCAN+rVV10 relaxation of a slab in our DFT code, 3 runs (126 to 266 atoms): 130 to 1,598 s each on 16 vCPUs (AMD EPYC).", "r²SCAN+rVV10 single point of a slab in our DFT code (266 atoms): 425 s on 60 vCPUs (Intel Xeon).", "r²SCAN+rVV10 single point of a slab in our DFT code, 2 runs (126 to 140 atoms): 179 to 226 s each on 16 vCPUs (AMD EPYC, Intel Xeon)."]}